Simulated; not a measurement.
{"material": "P-3m1 PtS₂(0001) on Fm-3m LiI(100)", "family": "junctions of semiconductors and insulators", "design": {"substrate": "LiI", "film": "PtS2", "fit": 1}, "method": "One abrupt interface between two stoichiometric slabs in vacuum, at 0 K, with the film strained to the substrate. Indices are on the axes of each space group's standard setting. Each crystal was relaxed beforehand in r²SCAN+rVV10 in VASP. The learned potential PET-MAD ranked its faces and endings, and with D3 chose the arrangement, and but for magnetic metals and some other magnets set the film's thinning and inner displacements and each slab's far face, which DFT holds as they are. r²SCAN+rVV10 in our DFT code (PAW, 480 eV, dipole correction) relaxed up to 6 Å on each side of the interface, and the same atoms of each slab alone, for up to three pairs of endings. The values are those of the pair with the highest work of separation less the cost of its two cuts, which is the potential's less what the bare slabs gain in DFT. Band edges are those of the unstrained bulk crystals in HSE06, plus any spin–orbit shift from r²SCAN in VASP, lined up by the atoms' potentials in each slab's middle, and followed to the interface along any field there.", "check_against_measurements": {"summary": "The valence offsets were compared with published measurements on 103 pairs, whatever face was measured, and the conduction offsets on 40, many of them derived from measured gaps. They were 0.91 and 0.93 eV off (root mean square). Half of the valence offsets were within 0.38 eV, but 19 missed by over 1 eV, and the worst by 3.9 eV. Sorted afterwards, those with a face that is said to be made neutral by a partly filled plane, or with a warning of a field, did no better than predicting no change, and those with a gap of over 6 eV were about 1.2 eV off. The work and the dipole are unchecked. About a fifth of the library was added after this comparison: most of its magnets, ordered alloys and semimetals, every crystal of over 24 atoms, and those with Pr, Nd or a noble gas.", "properties": {"valence offset": {"bar": "missed, with a mean error in a change of 0.92 eV, against a bar of 0.35 and 1.76 for predicting no change", "least_change_taken_as_resolved": "0.95 eV"}, "conduction offset": {"bar": "missed, with a mean error in a change of 0.70 eV, against a bar of 0.35 and 1.42 for predicting no change", "least_change_taken_as_resolved": "0.95 eV"}}}, "known_limit": "Our DFT code often warns that a k-mesh, which is shifted off Γ, lacks the crystal's symmetry. For 107 bulk crystals with that warning, the HSE06 gaps were within 0.1 eV of VASP's. Its effect on the slabs is untested.", "warnings": ["Nothing tests how far the two crystals would react in time, or whether this interface could be grown. Other faces, endings or oxygen contents can give very different values."], "substrate": {"formula": "LiI", "space_group": "Fm-3m", "lattice_lengths_A": [5.97, 5.97, 5.97], "face": "(100)", "cells_in_the_ending": 1, "outer_planes_before_relaxing": "LiI, LiI at 3.0 Å", "on_the_relaxed_bare_face": "each element's outermost atom lies at a depth of 0.0 Å for I and 0.3 Å for Li", "hse06_gap_eV": 4.96, "r2scan_rvv10_gap_without_spin_orbit_coupling_eV": 4.96, "spin_orbit_coupling_included": true, "bare_ionisation_energy_eV": 6.11, "bare_electron_affinity_eV": 1.15}, "film": {"formula": "PtS2", "space_group": "P-3m1", "lattice_lengths_A": [3.556, 3.556, 5.094], "face": "(0001)", "cells_in_the_ending": 1, "outer_planes_before_relaxing": "S, Pt at 1.2 Å, S at 2.5 Å", "on_the_relaxed_bare_face": "each element's outermost atom lies at a depth of 0.0 Å for S and 1.3 Å for Pt", "note": "The lattice lengths are the unstrained crystal's, and the bare levels the strained film's.", "hse06_gap_eV": 1.2, "r2scan_rvv10_gap_without_spin_orbit_coupling_eV": 0.73, "spin_orbit_coupling_included": true, "bare_ionisation_energy_eV": 5.95, "bare_electron_affinity_eV": 4.76}, "fit": "5 cells of PtS₂(0001) on 3 of LiI(100), with [1-100] along [001], in 53.5 Å² and 117 atoms; the film is strained by +0.7% and −3.1% in the plane and +1.9% along its normal", "values": {"valence_offset_eV": 0.46, "conduction_offset_eV": -3.3, "work_of_separation_J_per_m2": 0.22, "shortest_distance_across_A": 3.63, "interface_dipole_eV": 0.31, "alignment": "straddling (type I), with the lower conduction edge in PtS₂ and the higher valence edge in PtS₂"}, "standard_errors": {}, "definitions": {"valence_offset_eV": "The film's valence edge less the substrate's.", "conduction_offset_eV": "The film's conduction edge less the substrate's.", "work_of_separation_J_per_m2": "The energy to part the interface into two relaxed slabs, with the film still strained.", "shortest_distance_across_A": "The shortest distance between an atom of the substrate and one of the film.", "interface_dipole_eV": "How far joining raises the film's levels against the substrate's, from where a common vacuum level puts them."}, "search": ["the learned potential PET-MAD, with D3's dispersion, relaxed 32 placings, and has a work of separation of 0.28 J/m² for this one", "LiI ends, before relaxing and in one cell of its face, in LiI, LiI at 3.0 Å", "PtS₂ ends, before relaxing and in one cell of its face, in S, Pt at 1.2 Å, S at 2.5 Å"], "other_endings": [], "bonding": "shortest distance across 3.63 Å (S–I, the film's atom first); contacts within 1.17 times their covalent radii and 0.7 Å of both atoms' shortest: none", "structure": {"cell_A": [[4.222, 4.222, 0.0], [-8.443, 4.222, 0.0], [0.0, 0.0, 57.6]], "symbols": "Li I Li I Li I Li I Li I Li I Li I Li I Li I Li I Li I Li I Li I Li I Li I Li I Li I Li I Li I Li I Li I S Pt S S Pt S S Pt S S Pt S S Pt S S Pt S S Pt S S Pt S S Pt S S Pt S S Pt S S Pt S S Pt S S Pt S S Pt S S Pt S S Pt S S Pt S S Pt S S Pt S S Pt S S Pt S S Pt S S Pt S S Pt S", "substrate_atoms": 42, "positions_from_the_learned_potential_A": [[-4.22, 4.22, 6.9], [-2.11, 6.33, 6.63], [-2.1, 6.34, 9.56], [-4.22, 4.22, 9.69], [-4.22, 4.22, 12.61], [-2.11, 6.33, 12.61], [-2.11, 6.33, 15.59], [-4.22, 4.22, 15.59], [-4.22, 4.22, 18.58], [-2.11, 6.33, 18.58], [-2.11, 6.33, 21.6], [-4.23, 4.22, 21.51], [-4.25, 4.21, 24.36], [-2.12, 6.32, 24.47], [-8.44, 4.22, 6.9], [-6.33, 6.33, 6.63], [-6.32, 6.34, 9.56], [-4.22, 8.44, 9.69], [-8.44, 4.22, 12.61], [2.11, 2.11, 12.61], [2.11, 2.11, 15.59], [0.0, 0.0, 15.59], [4.22, 4.22, 18.58], [2.11, 2.11, 18.58], [-6.32, 6.34, 21.61], [-8.43, 4.23, 21.52], [-8.43, 4.23, 24.38], [2.14, 2.15, 24.5], [0.01, 4.22, 6.9], [-2.11, 2.11, 6.63], [-2.1, 2.12, 9.56], [0.0, 4.22, 9.69], [0.0, 4.22, 12.61], [-2.11, 2.11, 12.61], [-2.11, 2.11, 15.59], [0.0, 4.22, 15.59], [0.0, 4.22, 18.58], [-2.11, 2.11, 18.58], [-2.11, 2.11, 21.6], [-0.0, 4.21, 21.51], [-0.01, 4.2, 24.38], [-2.14, 2.09, 24.47], [-0.98, 1.35, 50.97], [-4.62, 7.84, 49.71], [-7.41, 5.05, 48.47], [-0.9, 1.43, 45.8], [-4.55, 7.92, 44.55], [-7.34, 5.12, 43.3], [-0.9, 1.43, 40.61], [-4.55, 7.92, 39.36], [-7.34, 5.12, 38.11], [-0.9, 1.43, 35.42], [-4.55, 7.92, 34.17], [-7.34, 5.12, 32.92], [-0.83, 1.5, 30.24], [-4.48, 7.99, 29.0], [-7.29, 5.18, 27.75], [-3.51, 3.88, 50.97], [-2.93, 1.93, 49.71], [-1.5, 3.36, 48.47], [-3.44, 3.97, 45.8], [-2.86, 2.01, 44.55], [-1.43, 3.43, 43.3], [-3.44, 3.97, 40.61], [-2.86, 2.01, 39.36], [-1.43, 3.43, 38.11], [-3.44, 3.97, 35.42], [-2.86, 2.01, 34.17], [-1.43, 3.43, 32.92], [-3.36, 4.05, 30.23], [-2.77, 2.09, 28.99], [-1.34, 3.53, 27.73], [-0.13, 4.73, 50.97], [0.45, 2.77, 49.71], [1.87, 4.2, 48.47], [-0.06, 4.81, 45.8], [0.52, 2.86, 44.55], [1.94, 4.28, 43.3], [-0.06, 4.81, 40.61], [0.52, 2.86, 39.36], [1.94, 4.28, 38.11], [-0.06, 4.81, 35.42], [0.52, 2.86, 34.17], [1.94, 4.28, 32.92], [0.02, 4.89, 30.23], [0.6, 2.93, 28.99], [2.02, 4.36, 27.73], [-6.04, 6.42, 50.97], [-5.46, 4.46, 49.71], [-4.04, 5.89, 48.47], [-5.97, 6.5, 45.8], [-5.39, 4.54, 44.55], [-3.97, 5.97, 43.3], [-5.97, 6.5, 40.61], [-5.39, 4.54, 39.36], [-3.97, 5.97, 38.11], [-5.97, 6.5, 35.42], [-5.39, 4.54, 34.17], [-3.97, 5.97, 32.92], [-5.91, 6.56, 30.24], [-5.32, 4.61, 28.99], [-3.89, 6.04, 27.74], [-2.67, 7.26, 50.97], [-2.08, 5.31, 49.71], [-4.88, 2.51, 48.47], [-2.59, 7.34, 45.8], [-2.01, 5.39, 44.55], [-4.81, 2.59, 43.3], [-2.59, 7.34, 40.61], [-2.01, 5.39, 39.36], [-4.81, 2.59, 38.11], [-2.59, 7.34, 35.42], [-2.01, 5.39, 34.17], [-4.81, 2.59, 32.92], [-2.52, 7.41, 30.24], [-1.93, 5.47, 28.99], [-4.71, 2.67, 27.73]], "relaxed_positions_A": [[-4.22, 4.22, 6.9], [-2.11, 6.33, 6.63], [-2.1, 6.34, 9.56], [-4.22, 4.22, 9.69], [-4.22, 4.22, 12.61], [-2.11, 6.33, 12.61], [-2.11, 6.33, 15.59], [-4.22, 4.22, 15.59], [-4.22, 4.22, 18.58], [-2.11, 6.33, 18.58], [-2.11, 6.33, 21.57], [-4.22, 4.22, 21.51], [-4.24, 4.21, 24.33], [-2.12, 6.33, 24.49], [-8.44, 4.22, 6.9], [-6.33, 6.33, 6.63], [-6.32, 6.34, 9.56], [-4.22, 8.44, 9.69], [-8.44, 4.22, 12.61], [2.11, 2.11, 12.61], [2.11, 2.11, 15.59], [0.0, 0.0, 15.59], [4.22, 4.22, 18.58], [2.11, 2.11, 18.58], [-6.32, 6.35, 21.58], [-8.43, 4.23, 21.51], [-8.42, 4.24, 24.33], [2.15, 2.15, 24.52], [0.01, 4.22, 6.9], [-2.11, 2.11, 6.63], [-2.1, 2.12, 9.56], [0.0, 4.22, 9.69], [0.0, 4.22, 12.61], [-2.11, 2.11, 12.61], [-2.11, 2.11, 15.59], [0.0, 4.22, 15.59], [0.0, 4.22, 18.58], [-2.11, 2.11, 18.58], [-2.11, 2.11, 21.57], [-0.0, 4.22, 21.51], [-0.02, 4.21, 24.33], [-2.13, 2.09, 24.49], [-0.99, 1.34, 51.04], [-4.63, 7.83, 49.78], [-7.43, 5.03, 48.54], [-0.92, 1.42, 45.88], [-4.56, 7.91, 44.63], [-7.36, 5.11, 43.38], [-0.92, 1.42, 40.69], [-4.56, 7.91, 39.44], [-7.36, 5.11, 38.19], [-0.92, 1.42, 35.5], [-4.56, 7.91, 34.25], [-7.36, 5.11, 33.0], [-0.83, 1.5, 30.29], [-4.48, 7.99, 29.05], [-7.29, 5.18, 27.79], [-3.52, 3.87, 51.04], [-2.94, 1.92, 49.78], [-1.52, 3.34, 48.54], [-3.45, 3.95, 45.88], [-2.87, 2.0, 44.63], [-1.45, 3.42, 43.38], [-3.45, 3.95, 40.69], [-2.87, 2.0, 39.44], [-1.45, 3.42, 38.19], [-3.45, 3.95, 35.5], [-2.87, 2.0, 34.25], [-1.45, 3.42, 33.0], [-3.36, 4.04, 30.28], [-2.78, 2.09, 29.04], [-1.35, 3.53, 27.78], [-0.15, 4.71, 51.04], [0.44, 2.76, 49.78], [1.86, 4.19, 48.54], [-0.07, 4.8, 45.88], [0.51, 2.84, 44.63], [1.93, 4.26, 43.38], [-0.07, 4.8, 40.69], [0.51, 2.84, 39.44], [1.93, 4.26, 38.19], [-0.07, 4.8, 35.5], [0.51, 2.84, 34.25], [1.93, 4.26, 33.0], [0.02, 4.88, 30.27], [0.6, 2.92, 29.04], [2.02, 4.35, 27.78], [-6.06, 6.4, 51.04], [-5.47, 4.45, 49.78], [-4.05, 5.88, 48.54], [-5.98, 6.49, 45.88], [-5.4, 4.53, 44.63], [-3.98, 5.95, 43.38], [-5.98, 6.49, 40.69], [-5.4, 4.53, 39.44], [-3.98, 5.95, 38.19], [-5.98, 6.49, 35.5], [-5.4, 4.53, 34.25], [-3.98, 5.95, 33.0], [-5.91, 6.56, 30.29], [-5.32, 4.61, 29.04], [-3.9, 6.04, 27.79], [-2.68, 7.25, 51.04], [-2.1, 5.29, 49.78], [-4.89, 2.5, 48.54], [-2.6, 7.33, 45.88], [-2.03, 5.37, 44.63], [-4.82, 2.57, 43.38], [-2.6, 7.33, 40.69], [-2.03, 5.37, 39.44], [-4.82, 2.57, 38.19], [-2.6, 7.33, 35.5], [-2.03, 5.37, 34.25], [-4.82, 2.57, 33.0], [-2.52, 7.41, 30.29], [-1.93, 5.47, 29.04], [-4.72, 2.67, 27.78]], "largest_force_eV_per_A": 0.03}, "run_times": ["structure search with the learned potential PET-MAD and D3 (117 atoms): 177 s on 16 vCPUs (AMD EPYC).", "r²SCAN+rVV10 potentials and edges of a bulk crystal in our DFT code, 2 runs (2 to 3 atoms): 4 s each on 16 vCPUs (AMD EPYC).", "HSE06 band edges of a bulk crystal in our DFT code, 2 runs (2 to 3 atoms): 6 s each on 16 vCPUs (AMD EPYC, Intel Xeon).", "r²SCAN+rVV10 relaxation of a slab in our DFT code, 3 runs (42 to 117 atoms): 42 to 198 s each on 16 vCPUs (AMD EPYC, Intel Xeon).", "r²SCAN+rVV10 single point of a slab in our DFT code, 3 runs (42 to 117 atoms): 34 to 227 s each on 16 vCPUs (Intel Xeon)."]}